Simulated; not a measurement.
{"series": "Adsorption of EtOH on fluorinated crystalline oxides, beyond DFT", "what_changes": "the oxide", "about": "These values are gathered from the members' own records, and the series may have further members that aren't given here. A pair of members is compared in the methods that have both. The methods disagree on it if two put it in opposite orders, each by more than any stated margin, and it's otherwise too close to tell if one is within that margin. Signs are counted likewise. A percentage is null where the mean size is within the margin. Agreement between methods doesn't show that they're right.", "quantities": [{"quantity": "adsorption energy, in eV", "methods_and_checks": ["Plane-wave PAW DFT, with one adsorbate in a periodic slab's cell. A learned potential proposed the poses, r²SCAN+rVV10 relaxed the best, and the other functionals took its lowest structure, which they relaxed again on metals and left as it was elsewhere, so another form may be lower in them. Each value is for the lowest structure found in which the adsorbate stays whole, counted from the clean slab and the free adsorbate, and is negative for binding. A member that reacted in every start, or in effect in its lowest structure, is missing. Reactions weren't searched for and no barrier was calculated, so a member with no remark on a lower product may be only metastable too. Members can also differ in their cell, as each one's coverage shows, and unlike surfaces in their slab's thickness and in how fully they're ended. The methods beyond DFT are single points on r²SCAN+rVV10's structures. The RPA takes the whole slab and PBEsol's orbitals, and rSE adds renormalised single excitations. A CCSD(T)-corrected value is RPA+rSE's on the slab, or failing that r²SCAN+rVV10's, plus CCSD(T)'s difference from it on a capped cluster."], "members": [{"member": "fluorinated α-Al₂O₃(0001), with 15.3 bridging F per nm²", "note": "0.7 per nm²; no bond to the surface; in r²SCAN+rVV10 its class is unchecked against measurements; in RPA+rSE its class is unchecked against measurements", "RPA+rSE": -0.25, "RPA": -0.18, "r²SCAN+rVV10": -0.29, "rev-vdW-DF2": -0.23, "RPBE-D3": -0.25, "HSE06-D3": -0.29, "ωB97M-V": -0.29}, {"member": "α-cristobalite SiO₂(101) with 4.9 F per nm²", "note": "0.6 per nm²; hydrogen-bonded; in r²SCAN+rVV10 its class is unchecked against measurements; in CCSD(T) its class is unchecked against measurements", "CCSD(T)-corrected": -0.42, "RPA+rSE": -0.46, "RPA": -0.35, "r²SCAN+rVV10": -0.49, "rev-vdW-DF2": -0.4, "RPBE-D3": -0.37, "HSE06-D3": -0.43, "ωB97M-V": -0.5}, {"member": "fluorinated monoclinic HfO₂(-111), with 18.3 F per nm²", "note": "0.8 per nm²; O bonded to the surface's Hf at 2.23 Å, hydrogen-bonded, with 1 Hf–F bond of the slab opened; counted from a metastable form of the clean slab; in r²SCAN+rVV10 its class is unchecked against measurements; in RPA+rSE its class is unchecked against measurements", "RPA+rSE": -1.43, "RPA": -1.35, "r²SCAN+rVV10": -1.45, "rev-vdW-DF2": -1.22, "RPBE-D3": -0.97, "HSE06-D3": -1.43, "ωB97M-V": -1.45}], "agreement": {"margin": 0.05, "all methods": {"on_each_member's_sign": {"agree": 3, "disagree": 0}, "on_each_pair's_order": {"agree": 3, "disagree": 0}}, "RPA against RPA+rSE": {"on_each_member's_sign": {"agree": 3, "disagree": 0}, "on_each_pair's_order": {"agree": 3, "disagree": 0}, "mean_difference": 0.0867, "mean_absolute_difference_as_percent_of_the_mean_size": 12.1, "mean_absolute_difference_in_changes_between_members_as_percent_of_their_mean_size": 3.4}, "r²SCAN+rVV10 against RPA+rSE": {"on_each_member's_sign": {"agree": 3, "disagree": 0}, "on_each_pair's_order": {"agree": 3, "disagree": 0}, "mean_difference": -0.03, "mean_absolute_difference_as_percent_of_the_mean_size": 4.2, "mean_absolute_difference_in_changes_between_members_as_percent_of_their_mean_size": 1.7}, "rev-vdW-DF2 against RPA+rSE": {"on_each_member's_sign": {"agree": 3, "disagree": 0}, "on_each_pair's_order": {"agree": 3, "disagree": 0}, "mean_difference": 0.0967, "mean_absolute_difference_as_percent_of_the_mean_size": 13.6, "mean_absolute_difference_in_changes_between_members_as_percent_of_their_mean_size": 16.1}, "RPBE-D3 against RPA+rSE": {"on_each_member's_sign": {"agree": 3, "disagree": 0}, "on_each_pair's_order": {"agree": 3, "disagree": 0}, "mean_difference": 0.183, "mean_absolute_difference_as_percent_of_the_mean_size": 25.7, "mean_absolute_difference_in_changes_between_members_as_percent_of_their_mean_size": 39.0}, "HSE06-D3 against RPA+rSE": {"on_each_member's_sign": {"agree": 3, "disagree": 0}, "on_each_pair's_order": {"agree": 3, "disagree": 0}, "mean_difference": -0.00333, "mean_absolute_difference_as_percent_of_the_mean_size": 3.3, "mean_absolute_difference_in_changes_between_members_as_percent_of_their_mean_size": 5.9}, "ωB97M-V against RPA+rSE": {"on_each_member's_sign": {"agree": 3, "disagree": 0}, "on_each_pair's_order": {"agree": 3, "disagree": 0}, "mean_difference": -0.0333, "mean_absolute_difference_as_percent_of_the_mean_size": 4.7, "mean_absolute_difference_in_changes_between_members_as_percent_of_their_mean_size": 1.7}}}]}